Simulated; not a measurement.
{"material": "P4₂/nmc HfO₂(001) on Cmcm AgCuS(010)", "family": "junctions of semiconductors and insulators", "design": {"substrate": "AgCuS", "film": "HfO2 P4_2/nmc", "fit": 1}, "method": "One abrupt interface between two stoichiometric slabs in vacuum, at 0 K, with the film strained to the substrate. Indices are on the axes of each space group's standard setting. Each crystal was relaxed beforehand in r²SCAN+rVV10 in VASP. The learned potential PET-MAD ranked its faces and endings, and with D3 chose the arrangement, and but for magnetic metals and some other magnets set the film's thinning and inner displacements and each slab's far face, which DFT holds as they are. r²SCAN+rVV10 in our DFT code (PAW, 480 eV, dipole correction) relaxed up to 6 Å on each side of the interface, and the same atoms of each slab alone, for up to three pairs of endings. The values are those of the pair with the highest work of separation less the cost of its two cuts, which is the potential's less what the bare slabs gain in DFT. Band edges are those of the unstrained bulk crystals in HSE06, plus any spin–orbit shift from r²SCAN in VASP, lined up by the atoms' potentials in each slab's middle, and followed to the interface along any field there.", "check_against_measurements": {"summary": "The valence offsets were compared with published measurements on 103 pairs, whatever face was measured, and the conduction offsets on 40, many of them derived from measured gaps. They were 0.91 and 0.93 eV off (root mean square). Half of the valence offsets were within 0.38 eV, but 19 missed by over 1 eV, and the worst by 3.9 eV. Sorted afterwards, those with a face that is said to be made neutral by a partly filled plane, or with a warning of a field, did no better than predicting no change, and those with a gap of over 6 eV were about 1.2 eV off. The work and the dipole are unchecked. About a fifth of the library was added after this comparison: most of its magnets, ordered alloys and semimetals, every crystal of over 24 atoms, and those with Pr, Nd or a noble gas.", "properties": {"valence offset": {"bar": "missed, with a mean error in a change of 0.92 eV, against a bar of 0.35 and 1.76 for predicting no change", "least_change_taken_as_resolved": "0.95 eV"}, "conduction offset": {"bar": "missed, with a mean error in a change of 0.70 eV, against a bar of 0.35 and 1.42 for predicting no change", "least_change_taken_as_resolved": "0.95 eV"}}}, "warnings": ["Nothing tests how far the two crystals would react in time, or whether this interface could be grown. Other faces, endings or oxygen contents can give very different values."], "caution": "Some of these results are doubtful; see the notes after them.", "substrate": {"formula": "AgCuS", "space_group": "Cmcm", "lattice_lengths_A": [3.934, 6.718, 8.112], "face": "(010)", "cells_in_the_ending": 1, "outer_planes_before_relaxing": "S, Ag₂Cu at 1.3 Å, Cu at 1.6 Å, S at 2.7 Å", "on_the_relaxed_bare_face": "each element's outermost atom lies at a depth of 0.0 Å for S, 1.0 Å for Cu and 1.3 Å for Ag", "hse06_gap_eV": 1.13, "r2scan_rvv10_gap_without_spin_orbit_coupling_eV": 0.47, "spin_orbit_coupling_included": true, "bare_ionisation_energy_eV": 5.86, "bare_electron_affinity_eV": 4.73}, "film": {"formula": "HfO2", "space_group": "P4_2/nmc", "lattice_lengths_A": [3.564, 3.564, 5.152], "face": "(001)", "cells_in_the_ending": 1, "outer_planes_before_relaxing": "O, Hf at 1.0 Å, O at 2.1 Å, O at 2.6 Å", "on_the_relaxed_bare_face": "each element's outermost atom lies at a depth of 0.0 Å for O and 0.9 Å for Hf", "note": "The lattice lengths are the unstrained crystal's, and the bare levels the strained film's.", "hse06_gap_eV": 6.3, "r2scan_rvv10_gap_without_spin_orbit_coupling_eV": 5.16, "spin_orbit_coupling_included": true, "bare_ionisation_energy_eV": 9.06, "bare_electron_affinity_eV": 2.75}, "fit": "5 cells of HfO₂(001) on 2 of AgCuS(010), with [2-10] along [100], in 63.8 Å² and 189 atoms; the film is strained by +1.8% and −1.3% in the plane and +0.1% along its normal", "values": {"valence_offset_eV": -3.1, "conduction_offset_eV": 2.07, "work_of_separation_J_per_m2": 0.56, "shortest_distance_across_A": 2.37, "interface_dipole_eV": 0.1, "alignment": "straddling (type I), with the lower conduction edge in AgCuS and the higher valence edge in AgCuS"}, "standard_errors": {}, "definitions": {"valence_offset_eV": "The film's valence edge less the substrate's.", "conduction_offset_eV": "The film's conduction edge less the substrate's.", "work_of_separation_J_per_m2": "The energy to part the interface into two relaxed slabs, with the film still strained.", "shortest_distance_across_A": "The shortest distance between an atom of the substrate and one of the film.", "interface_dipole_eV": "How far joining raises the film's levels against the substrate's, from where a common vacuum level puts them."}, "search": ["the learned potential PET-MAD, with D3's dispersion, relaxed 32 placings, and has a work of separation of 0.59 J/m² for this one", "AgCuS ends, before relaxing and in one cell of its face, in S, Ag₂Cu at 1.3 Å, Cu at 1.6 Å, S at 2.7 Å", "HfO₂ ends, before relaxing and in one cell of its face, in O, Hf at 1.0 Å, O at 2.1 Å, O at 2.6 Å"], "other_endings": [], "bonding": "shortest distance across 2.37 Å (O–Ag, the film's atom first); contacts within 1.17 times their covalent radii and 0.7 Å of both atoms' shortest: O–Ag 4.7 per nm² at 2.37–2.46 Å, Hf–S 4.7 per nm² at 2.73–3.25 Å", "structure": {"cell_A": [[7.868, 0.0, 0.0], [0.0, 8.112, 0.0], [0.0, 0.0, 56.0]], "symbols": "S Cu Ag Ag Cu S S Cu Ag Ag Cu S S Cu Ag Ag Cu S S Cu Ag Ag Cu S S Cu Ag Ag Cu S S Cu Ag Ag Cu S S Cu Ag Ag Cu S S Cu Ag Ag Cu S S Cu Ag Ag Cu S S Cu Ag Ag Cu S S Cu Ag Ag Cu S S Cu Ag Ag Cu S S Cu Ag Ag Cu S S Cu Ag Ag Cu S O Hf O O Hf O O Hf O O Hf O O Hf O O Hf O O Hf O O Hf O O Hf O O Hf O O Hf O O Hf O O Hf O O Hf O O Hf O O Hf O O Hf O O Hf O O Hf O O Hf O O Hf O O Hf O O Hf O O Hf O O Hf O O Hf O O Hf O O Hf O O Hf O O Hf O O Hf O O Hf O O Hf O O Hf O O Hf O", "substrate_atoms": 84, "positions_from_the_learned_potential_A": [[0.01, 6.08, 7.21], [1.98, 6.08, 8.26], [0.01, 4.11, 8.63], [0.01, 8.04, 8.63], [1.97, 2.01, 9.16], [3.94, 2.03, 9.91], [1.97, 6.08, 10.61], [3.94, 6.08, 11.69], [1.97, 4.08, 12.01], [1.97, 8.08, 12.02], [3.93, 2.02, 12.24], [1.97, 2.03, 13.33], [3.93, 6.08, 13.97], [1.97, 6.08, 15.05], [0.0, 4.06, 15.33], [0.0, 0.0, 15.33], [1.97, 2.03, 15.6], [0.0, 2.03, 16.69], [1.97, 6.08, 17.32], [0.0, 6.08, 18.41], [1.97, 4.06, 18.69], [1.97, 0.0, 18.69], [0.0, 2.03, 18.96], [1.97, 2.03, 20.05], [0.0, 6.08, 20.68], [1.97, 6.08, 21.77], [0.0, 4.06, 22.05], [0.0, 0.0, 22.05], [1.97, 2.03, 22.32], [0.0, 2.03, 23.41], [1.97, 6.08, 24.04], [7.83, 5.96, 25.16], [1.89, 3.91, 25.36], [2.1, 7.92, 25.68], [0.16, 1.9, 25.71], [2.0, 1.88, 26.96], [0.26, 6.03, 27.46], [2.43, 5.66, 27.44], [0.9, 4.2, 29.05], [7.27, 7.7, 29.02], [1.97, 1.71, 29.39], [7.64, 2.13, 29.89], [3.95, 6.08, 7.21], [5.91, 6.08, 8.26], [3.95, 4.11, 8.63], [3.94, 8.04, 8.63], [5.91, 2.01, 9.16], [0.0, 2.03, 9.91], [5.91, 6.08, 10.61], [0.01, 6.08, 11.69], [5.91, 4.08, 12.01], [5.9, 8.08, 12.02], [7.87, 2.02, 12.24], [5.9, 2.03, 13.33], [7.87, 6.08, 13.97], [5.9, 6.08, 15.05], [3.93, 4.06, 15.33], [3.93, 0.0, 15.33], [5.9, 2.03, 15.6], [3.93, 2.03, 16.69], [5.9, 6.08, 17.32], [3.93, 6.08, 18.41], [5.9, 4.06, 18.69], [5.9, 0.0, 18.69], [3.93, 2.03, 18.96], [5.9, 2.03, 20.05], [3.93, 6.08, 20.68], [5.9, 6.08, 21.77], [3.93, 4.06, 22.05], [3.93, 0.0, 22.05], [5.9, 2.03, 22.32], [3.93, 2.03, 23.41], [5.9, 6.08, 24.04], [3.89, 5.81, 25.21], [5.85, 3.74, 24.51], [5.92, 7.93, 25.73], [3.81, 1.96, 25.69], [5.93, 2.15, 26.5], [4.6, 5.37, 27.37], [6.87, 4.21, 26.99], [3.95, 3.88, 29.25], [4.34, 7.43, 28.48], [5.87, 1.93, 28.66], [4.15, 1.26, 29.8], [2.78, 4.02, 48.79], [3.57, 2.4, 47.87], [5.14, 3.21, 46.93], [2.78, 4.02, 46.19], [4.35, 4.85, 45.21], [5.15, 3.23, 44.23], [2.79, 4.04, 43.61], [3.57, 2.42, 42.62], [5.15, 3.23, 41.57], [2.79, 4.04, 41.07], [4.36, 4.85, 40.02], [5.15, 3.23, 39.0], [2.79, 4.04, 38.48], [3.57, 2.42, 37.46], [5.27, 2.99, 36.45], [2.9, 3.81, 35.81], [4.36, 4.84, 34.83], [5.1, 3.16, 33.86], [2.77, 4.03, 33.14], [3.65, 2.4, 32.27], [5.07, 3.58, 31.32], [4.35, 0.78, 48.79], [5.14, 7.27, 47.87], [6.72, 8.08, 46.93], [4.36, 0.78, 46.19], [5.92, 1.6, 45.21], [6.73, 8.1, 44.23], [4.37, 0.8, 43.61], [5.15, 7.29, 42.62], [6.72, 8.1, 41.57], [4.36, 0.8, 41.07], [5.94, 1.61, 40.02], [6.72, 8.1, 39.0], [4.36, 0.8, 38.48], [5.15, 7.29, 37.46], [6.84, 7.86, 36.44], [4.49, 0.55, 35.8], [5.95, 1.6, 34.85], [6.8, 0.01, 33.84], [4.41, 0.75, 33.14], [5.04, 7.19, 32.21], [6.72, 7.75, 31.26], [7.5, 2.4, 48.79], [0.42, 0.78, 47.87], [2.0, 1.59, 46.93], [7.5, 2.4, 46.19], [1.2, 3.22, 45.21], [2.0, 1.61, 44.23], [7.52, 2.42, 43.61], [0.43, 0.8, 42.62], [2.0, 1.61, 41.57], [7.51, 2.42, 41.07], [1.22, 3.23, 40.02], [2.0, 1.61, 39.0], [7.51, 2.42, 38.48], [0.43, 0.8, 37.46], [2.14, 1.34, 36.47], [7.64, 2.19, 35.81], [1.22, 3.25, 34.82], [2.09, 1.64, 33.9], [7.49, 2.43, 33.17], [0.28, 0.77, 32.21], [1.98, 1.58, 31.42], [1.21, 7.27, 48.79], [1.99, 5.64, 47.87], [3.57, 6.45, 46.93], [1.21, 7.27, 46.19], [2.78, 8.09, 45.21], [3.58, 6.47, 44.23], [1.22, 7.29, 43.61], [2.0, 5.66, 42.62], [3.58, 6.47, 41.57], [1.22, 7.29, 41.07], [2.79, 8.1, 40.02], [3.58, 6.48, 39.0], [1.22, 7.29, 38.48], [2.0, 5.66, 37.46], [3.7, 6.23, 36.44], [1.33, 7.05, 35.78], [2.78, 0.0, 34.82], [3.58, 6.45, 33.83], [1.25, 7.33, 33.11], [2.01, 5.68, 32.28], [3.54, 6.36, 31.17], [5.93, 5.64, 48.79], [6.72, 4.02, 47.87], [0.42, 4.83, 46.93], [5.93, 5.65, 46.19], [7.5, 6.47, 45.21], [0.43, 4.85, 44.23], [5.94, 5.67, 43.61], [6.72, 4.04, 42.62], [0.43, 4.85, 41.57], [5.94, 5.66, 41.07], [7.51, 6.48, 40.02], [0.43, 4.85, 39.0], [5.94, 5.66, 38.48], [6.72, 4.04, 37.46], [0.54, 4.63, 36.44], [6.05, 5.43, 35.8], [7.5, 6.49, 34.82], [0.43, 4.85, 33.82], [5.93, 5.65, 33.17], [6.79, 4.07, 32.21], [0.45, 4.98, 31.21]], "relaxed_positions_A": [[0.01, 6.08, 7.21], [1.98, 6.08, 8.26], [0.01, 4.11, 8.63], [0.01, 8.04, 8.63], [1.97, 2.01, 9.16], [3.94, 2.03, 9.91], [1.97, 6.08, 10.61], [3.94, 6.08, 11.69], [1.97, 4.08, 12.01], [1.97, 8.08, 12.02], [3.93, 2.02, 12.24], [1.97, 2.03, 13.33], [3.93, 6.08, 13.97], [1.97, 6.08, 15.05], [0.0, 4.06, 15.33], [0.0, 0.0, 15.33], [1.97, 2.03, 15.6], [0.0, 2.03, 16.69], [1.97, 6.08, 17.32], [0.0, 6.08, 18.41], [1.97, 4.06, 18.69], [1.97, 0.0, 18.69], [0.0, 2.03, 18.96], [1.97, 2.03, 20.05], [0.0, 6.08, 20.68], [1.97, 6.08, 21.77], [0.0, 4.06, 22.05], [0.0, 0.0, 22.05], [1.97, 2.03, 22.32], [0.0, 2.03, 23.41], [1.97, 6.08, 24.04], [7.82, 5.94, 25.18], [1.91, 3.93, 25.32], [2.12, 7.92, 25.65], [0.06, 1.97, 25.72], [1.98, 1.91, 26.83], [0.27, 6.01, 27.48], [2.44, 5.65, 27.49], [0.84, 4.24, 29.14], [7.31, 7.78, 29.0], [1.92, 1.79, 29.18], [7.68, 2.09, 29.92], [3.95, 6.08, 7.21], [5.91, 6.08, 8.26], [3.95, 4.11, 8.63], [3.94, 8.04, 8.63], [5.91, 2.01, 9.16], [0.0, 2.03, 9.91], [5.91, 6.08, 10.61], [0.01, 6.08, 11.69], [5.91, 4.08, 12.01], [5.9, 8.08, 12.02], [7.87, 2.02, 12.24], [5.9, 2.03, 13.33], [7.87, 6.08, 13.97], [5.9, 6.08, 15.05], [3.93, 4.06, 15.33], [3.93, 0.0, 15.33], [5.9, 2.03, 15.6], [3.93, 2.03, 16.69], [5.9, 6.08, 17.32], [3.93, 6.08, 18.41], [5.9, 4.06, 18.69], [5.9, 0.0, 18.69], [3.93, 2.03, 18.96], [5.9, 2.03, 20.05], [3.93, 6.08, 20.68], [5.9, 6.08, 21.77], [3.93, 4.06, 22.05], [3.93, 0.0, 22.05], [5.9, 2.03, 22.32], [3.93, 2.03, 23.41], [5.9, 6.08, 24.04], [3.9, 5.85, 25.26], [5.87, 3.72, 24.52], [5.92, 7.91, 25.81], [3.87, 1.97, 25.68], [5.9, 2.17, 26.59], [4.6, 5.43, 27.42], [6.8, 4.23, 27.04], [3.87, 3.92, 29.31], [4.34, 7.51, 28.53], [5.83, 1.95, 28.79], [4.01, 1.35, 29.83], [2.78, 4.03, 48.91], [3.57, 2.41, 47.98], [5.14, 3.22, 47.04], [2.78, 4.03, 46.3], [4.35, 4.85, 45.32], [5.15, 3.24, 44.34], [2.8, 4.05, 43.72], [3.58, 2.43, 42.73], [5.15, 3.24, 41.68], [2.79, 4.05, 41.18], [4.36, 4.86, 40.14], [5.15, 3.24, 39.11], [2.79, 4.05, 38.59], [3.58, 2.43, 37.57], [5.27, 3.01, 36.57], [2.89, 3.86, 35.95], [4.36, 4.85, 34.92], [5.13, 3.19, 33.99], [2.77, 4.06, 33.27], [3.59, 2.38, 32.39], [5.06, 3.58, 31.44], [4.36, 0.79, 48.91], [5.14, 7.28, 47.98], [6.72, 8.09, 47.04], [4.36, 0.79, 46.3], [5.92, 1.61, 45.32], [6.73, 8.11, 44.34], [4.37, 0.81, 43.72], [5.15, 7.3, 42.73], [6.72, 8.1, 41.68], [4.36, 0.8, 41.18], [5.94, 1.62, 40.14], [6.72, 8.11, 39.11], [4.36, 0.81, 38.59], [5.15, 7.3, 37.57], [6.83, 7.89, 36.56], [4.49, 0.58, 35.92], [5.95, 1.61, 34.95], [6.77, 0.01, 33.95], [4.44, 0.76, 33.24], [5.01, 7.19, 32.3], [6.66, 7.74, 31.32], [7.5, 2.41, 48.91], [0.42, 0.79, 47.98], [2.0, 1.6, 47.04], [7.5, 2.41, 46.3], [1.2, 3.23, 45.32], [2.01, 1.62, 44.34], [7.52, 2.43, 43.72], [0.43, 0.81, 42.73], [2.0, 1.61, 41.68], [7.51, 2.43, 41.18], [1.22, 3.24, 40.14], [2.0, 1.62, 39.11], [7.51, 2.43, 38.59], [0.43, 0.81, 37.57], [2.14, 1.33, 36.62], [7.65, 2.2, 35.92], [1.23, 3.27, 34.93], [2.22, 1.71, 34.12], [7.51, 2.42, 33.28], [0.23, 0.76, 32.28], [1.95, 1.53, 31.66], [1.21, 7.28, 48.91], [2.0, 5.65, 47.98], [3.57, 6.46, 47.04], [1.21, 7.28, 46.3], [2.78, 8.1, 45.32], [3.58, 6.48, 44.34], [1.22, 7.3, 43.72], [2.0, 5.67, 42.73], [3.58, 6.48, 41.68], [1.22, 7.29, 41.18], [2.79, 8.11, 40.14], [3.58, 6.48, 39.11], [1.22, 7.3, 38.59], [2.0, 5.67, 37.57], [3.68, 6.28, 36.55], [1.31, 7.07, 35.92], [2.79, 0.0, 34.96], [3.57, 6.46, 33.94], [1.22, 7.36, 33.25], [1.98, 5.69, 32.4], [3.49, 6.37, 31.28], [5.93, 5.65, 48.91], [6.72, 4.03, 47.98], [0.42, 4.84, 47.04], [5.93, 5.65, 46.3], [7.5, 6.48, 45.32], [0.43, 4.86, 44.34], [5.94, 5.68, 43.72], [6.72, 4.05, 42.73], [0.43, 4.86, 41.68], [5.94, 5.67, 41.18], [7.51, 6.48, 40.14], [0.43, 4.86, 39.11], [5.94, 5.67, 38.59], [6.72, 4.05, 37.57], [0.53, 4.64, 36.56], [6.03, 5.46, 35.92], [7.49, 6.51, 34.92], [0.42, 4.87, 33.95], [5.91, 5.66, 33.29], [6.75, 4.06, 32.34], [0.41, 4.99, 31.35]], "largest_force_eV_per_A": 0.059}, "notes_on_the_results": {"warnings": ["The joined cell has rearranged, moving an atom of Cu in AgCuS by 2.5 Å, and another search could end elsewhere.", "Alone, the slab of AgCuS has rearranged, moving an atom of Cu by 2.0 Å. Its bare levels are that slab's, and the work is measured against it."]}, "run_times": ["structure search with the learned potential PET-MAD and D3 (189 atoms): 633 s on 16 vCPUs (AMD EPYC).", "r²SCAN+rVV10 potentials and edges of a bulk crystal in our DFT code, 2 runs (6 atoms): 4 to 9 s each on 16 vCPUs (AMD EPYC).", "HSE06 band edges of a bulk crystal in our DFT code, 2 runs (6 atoms): 7 to 13 s each on 16 vCPUs (AMD EPYC).", "r²SCAN+rVV10 relaxation of a slab in our DFT code, 3 runs (84 to 189 atoms): 107 to 2,061 s each on 16 vCPUs (Intel Xeon).", "r²SCAN+rVV10 single point of a slab in our DFT code (189 atoms): 325 s on 60 vCPUs (Intel Xeon).", "r²SCAN+rVV10 single point of a slab in our DFT code, 2 runs (84 to 105 atoms): 156 to 184 s each on 16 vCPUs (Intel Xeon)."]}